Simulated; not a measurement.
{"material": "Pm-3m TmIn₃(100) on R-3c ScBO₃(10-14)", "family": "metals on semiconductors and insulators", "design": {"substrate": "ScBO3", "film": "TmIn3", "fit": 1}, "method": "One abrupt interface between two stoichiometric slabs in vacuum, at 0 K, with the film strained to the substrate. Indices are on the axes of each space group's standard setting. Each crystal was relaxed beforehand in r²SCAN+rVV10 in VASP. The learned potential PET-MAD ranked its faces and endings, and with D3 chose the arrangement, and but for magnetic metals and some other magnets set the film's thinning and inner displacements and each slab's far face, which DFT holds as they are. r²SCAN+rVV10 in our DFT code (PAW, 480 eV, dipole correction) relaxed up to 6 Å on each side of the interface, and the same atoms of each slab alone, for up to three pairs of endings. The values are those of the pair with the highest work of separation less the cost of its two cuts, which is the potential's less what the bare slabs gain in DFT. Band edges are those of the unstrained bulk crystals in HSE06, plus any spin–orbit shift from r²SCAN in VASP, lined up by the atoms' potentials in each slab's middle, and followed to the interface along any field there.", "check_against_measurements": {"summary": "The barriers were compared with published measurements on 249 pairs, whatever face was measured and with a pair's two barriers related by its measured gap, and were 0.45 eV off for electrons and 0.53 for holes (root mean square), with the largest misses on wide gaps. Their differences between two substrates under one metal beat predicting none, though for electrons only narrowly without the gaps of over 5 eV, but those between two metals on one substrate didn't: they were 0.44 eV off against 0.38, though 70% of those measured at 0.2 eV or more had the right sign. The works were compared with those of 62 pairs, mostly from liquid drops on ceramics or glass and then raised by 28% (the median by which the solid metals' calculated surface energies exceed their liquids' measured surface tensions), and were 0.76 J/m² too high on average, most of all on nitrides, SiC and diamond, and their differences were worse than predicting none (1.04 against 0.54 J/m²). The dipole is unchecked. Where two metals' barriers were calculated to differ by 0.65 eV or more, the measured difference was typically a third of that, so a ranking of metals is the calculation's, and may not hold in real contacts. The 25 electron barriers that were calculated at 0.6 eV or less, with 1.5 eV or more for holes, were 0.5 eV too low on average. About a fifth of the library was added after this comparison: most of its magnets, ordered alloys and semimetals, every crystal of over 24 atoms, and those with Pr, Nd or a noble gas. Eleven electron barriers with those metals, seven of them Cr's, were then 0.77 eV off, or 0.43 without Cr on BN, which was 2.2 eV too low. Three more were stopped unfinished.", "properties": {"electron barrier": {"bar": "missed, with an error in a change of substrate of 0.63 eV, against a bar of 0.40 and 1.31 for predicting no change", "least_change_taken_as_resolved": "0.65 eV"}, "hole barrier": {"bar": "missed, with an error in a change of substrate of 0.80 eV, against a bar of 0.40 and 1.71 for predicting no change", "least_change_taken_as_resolved": "0.8 eV"}}, "failed": {"a barrier's change between two metals on one substrate": "an error of 0.44 eV, against a bar of 0.40 and 0.38 for predicting no change", "work of separation": "an error in a change of 1.04 J/m², against a bar of 0.45 and 0.54 for predicting no change"}}, "known_limit": "Against measurements of liquid metals on crystals with a gap, this method's works of separation did worse than predicting no change. They are those of ideal, clean faces, and can be many times the measured ones, above all on diamond, SiC and nitrides. Where our DFT code holds a lanthanide's 4f shell in the core, it uses pslibrary's PAW files with an added f projector. That projector was set by agreement with VASP, so a repeat in VASP isn't wholly independent. Our DFT code often warns that a k-mesh, which is shifted off Γ, lacks the crystal's symmetry. For 107 bulk crystals with that warning, the HSE06 gaps were within 0.1 eV of VASP's. Its effect on the slabs is untested.", "warnings": ["The 4f electrons of Tm are held in the core, as for a trivalent atom, by pslibrary's PAW files with an added f projector that was set by agreement with VASP.", "Nothing tests how far the two crystals would react in time, or whether this interface could be grown. Other faces, endings or oxygen contents can give very different values."], "substrate": {"formula": "ScBO3", "space_group": "R-3c", "lattice_lengths_A": [4.764, 4.764, 15.254], "face": "(10-14)", "cells_in_the_ending": 1, "outer_planes_before_relaxing": "O₂, Sc₂B₂O₂ at 0.8 Å, O₂ at 1.6 Å, O₂ at 2.8 Å", "on_the_relaxed_bare_face": "each element's outermost atom lies at a depth of 0.0 Å for O, 0.7 Å for B and 0.8 Å for Sc", "hse06_gap_eV": 6.32, "r2scan_rvv10_gap_without_spin_orbit_coupling_eV": 4.82, "spin_orbit_coupling_included": false, "bare_ionisation_energy_eV": 8.4, "bare_electron_affinity_eV": 2.09}, "film": {"formula": "TmIn3", "space_group": "Pm-3m", "lattice_lengths_A": [4.554, 4.554, 4.554], "face": "(100)", "cells_in_the_ending": 1, "outer_planes_before_relaxing": "TmIn, In₂ at 2.3 Å", "on_the_relaxed_bare_face": "each element's outermost atom lies at a depth of 0.0 Å for In and 0.2 Å for Tm", "note": "The lattice lengths are the unstrained crystal's, and the bare levels the strained film's.", "bare_work_function_eV": 3.66}, "fit": "5 cells of TmIn₃(100) on 3 of ScBO₃(10-14), with [010] along [1-210], in 107.1 Å² and 270 atoms; the film is strained by +4.6% and −1.3% in the plane and −1.2% along its normal", "values": {"electron_barrier_eV": 1.36, "hole_barrier_eV": 4.96, "work_of_separation_J_per_m2": 1.23, "shortest_distance_across_A": 2.21, "interface_dipole_eV": 0.21}, "standard_errors": {}, "definitions": {"electron_barrier_eV": "The substrate's conduction edge less the Fermi level.", "hole_barrier_eV": "The Fermi level less the substrate's valence edge.", "work_of_separation_J_per_m2": "The energy to part the interface into two relaxed slabs, with the film still strained.", "shortest_distance_across_A": "The shortest distance between an atom of the substrate and one of the film.", "interface_dipole_eV": "How far joining raises the film's levels against the substrate's, from where a common vacuum level puts them."}, "search": ["the learned potential PET-MAD, with D3's dispersion, relaxed 32 placings of 2 pairs of endings, and has a work of separation of 1.27 J/m² for this one", "ScBO₃ ends, before relaxing and in one cell of its face, in O₂, Sc₂B₂O₂ at 0.8 Å, O₂ at 1.6 Å, O₂ at 2.8 Å", "TmIn₃ ends, before relaxing and in one cell of its face, in TmIn, In₂ at 2.3 Å", "the potential has no spin, and was given Y in place of Tm"], "other_endings": ["in the same DFT with TmIn₃ ending in In₂, TmIn at 2.3 Å, which ranks 0.72 J/m² behind: electron barrier 1.84 eV, hole barrier 4.47 eV, dipole +0.37 eV and work of separation 0.51 J/m², with a bare work function of 4.30 eV for TmIn₃ and In–O nearest across (its joined cell's furthest atom, of In, moved 0.42 Å)"], "bonding": "shortest distance across 2.21 Å (Tm–O, the film's atom first); contacts within 1.17 times their covalent radii and 0.7 Å of both atoms' shortest: Tm–O 5.6 per nm² at 2.21–2.46 Å, Tm–B 0.9 per nm² at 2.88 Å, In–Sc 5.6 per nm² at 3.05–3.44 Å", "structure": {"cell_A": [[4.764, 0.0, 0.0], [0.0, 22.473, 0.0], [0.0, 0.0, 46.08]], "symbols": "O O Sc Sc B B O O O O O O Sc Sc B B O O O O O O Sc Sc B B O O O O O O Sc Sc B B O O O O O O Sc Sc B B O O O O O O Sc Sc B B O O O O O O Sc Sc B B O O O O O O Sc Sc B B O O O O O O Sc Sc B B O O O O O O Sc Sc B B O O O O O O Sc Sc B B O O O O O O Sc Sc B B O O O O O O Sc Sc B B O O O O O O Sc Sc B B O O O O O O Sc Sc B B O O O O O O Sc Sc B B O O O O O O Sc Sc B B O O O O O O Sc Sc B B O O O O O O Sc Sc B B O O O O O O Sc Sc B B O O O O O O Sc Sc B B O O O O In In Tm In In In Tm In In In Tm In In In Tm In In In Tm In In In Tm In In In Tm In In In Tm In In In Tm In In In Tm In In In Tm In In In Tm In In In Tm In In In Tm In In In Tm In", "substrate_atoms": 210, "positions_from_the_learned_potential_A": [[1.57, 5.29, 7.02], [3.19, 1.55, 7.02], [4.68, 0.56, 7.86], [0.08, 4.3, 7.86], [2.42, 2.4, 7.72], [2.34, 6.15, 7.72], [1.03, 2.39, 7.66], [3.73, 6.14, 7.66], [3.04, 3.33, 8.57], [1.72, 7.08, 8.57], [4.08, 0.82, 9.79], [0.68, 4.57, 9.79], [2.41, 3.57, 10.55], [2.35, 7.32, 10.55], [4.75, 5.46, 10.59], [0.01, 1.71, 10.59], [3.38, 5.46, 10.56], [1.38, 1.71, 10.57], [0.68, 6.33, 11.38], [4.08, 2.58, 11.38], [1.69, 3.86, 12.55], [3.07, 0.11, 12.55], [0.0, 6.61, 13.36], [0.0, 2.86, 13.36], [2.38, 0.99, 13.36], [2.38, 4.74, 13.36], [1.0, 0.99, 13.36], [3.76, 4.74, 13.36], [3.07, 1.87, 14.17], [1.69, 5.61, 14.17], [4.07, 6.89, 15.35], [0.69, 3.14, 15.35], [2.38, 2.15, 16.16], [2.38, 5.89, 16.16], [0.0, 4.02, 16.16], [0.0, 0.27, 16.16], [3.38, 4.02, 16.16], [1.38, 0.27, 16.16], [0.69, 4.9, 16.97], [4.07, 1.15, 16.97], [1.69, 2.43, 18.15], [3.07, 6.17, 18.15], [0.0, 5.18, 18.96], [0.0, 1.43, 18.96], [2.38, 7.05, 18.96], [2.38, 3.3, 18.96], [1.0, 7.05, 18.96], [3.76, 3.3, 18.96], [3.07, 0.44, 19.78], [1.69, 4.18, 19.78], [4.1, 5.42, 21.02], [0.71, 1.68, 21.0], [2.4, 0.64, 21.7], [2.4, 4.4, 21.73], [0.02, 2.52, 21.82], [0.03, 6.29, 21.82], [3.4, 2.52, 21.84], [1.41, 6.29, 21.84], [0.72, 3.38, 22.66], [4.1, 7.18, 22.63], [1.77, 0.8, 23.78], [3.08, 4.6, 23.79], [0.05, 3.67, 24.6], [0.1, 22.35, 24.55], [2.42, 5.52, 24.56], [2.4, 1.71, 24.58], [1.04, 5.55, 24.66], [3.77, 1.7, 24.79], [3.14, 6.4, 25.33], [1.67, 2.56, 25.36], [1.57, 12.78, 7.02], [3.19, 9.04, 7.02], [4.68, 8.05, 7.86], [0.08, 11.79, 7.86], [2.42, 9.89, 7.72], [2.34, 13.64, 7.72], [1.03, 9.88, 7.66], [3.73, 13.63, 7.66], [3.04, 10.82, 8.57], [1.72, 14.57, 8.57], [4.08, 8.31, 9.79], [0.68, 12.06, 9.79], [2.41, 11.06, 10.55], [2.35, 14.81, 10.55], [4.75, 12.95, 10.59], [0.01, 9.2, 10.59], [3.38, 12.95, 10.56], [1.38, 9.21, 10.57], [0.68, 13.82, 11.38], [4.08, 10.08, 11.38], [1.69, 11.35, 12.55], [3.07, 7.6, 12.55], [0.0, 14.1, 13.36], [0.0, 10.35, 13.36], [2.38, 8.48, 13.36], [2.38, 12.23, 13.36], [1.0, 8.48, 13.36], [3.76, 12.23, 13.36], [3.07, 9.36, 14.17], [1.69, 13.1, 14.17], [4.07, 14.38, 15.35], [0.69, 10.63, 15.35], [2.38, 9.64, 16.16], [2.38, 13.38, 16.16], [0.0, 11.51, 16.16], [0.0, 7.76, 16.16], [3.38, 11.51, 16.16], [1.38, 7.76, 16.16], [0.69, 12.39, 16.97], [4.07, 8.64, 16.97], [1.69, 9.92, 18.15], [3.07, 13.66, 18.15], [-0.0, 12.67, 18.96], [-0.0, 8.92, 18.96], [2.38, 14.54, 18.96], [2.38, 10.8, 18.96], [1.0, 14.54, 18.96], [3.76, 10.8, 18.96], [3.07, 7.93, 19.78], [1.69, 11.67, 19.78], [4.1, 12.96, 21.01], [0.7, 9.19, 21.02], [2.4, 8.19, 21.74], [2.41, 11.97, 21.74], [0.01, 10.07, 21.81], [0.03, 13.85, 21.79], [3.4, 10.07, 21.83], [1.41, 13.84, 21.81], [0.71, 10.97, 22.61], [4.11, 14.76, 22.57], [1.75, 8.46, 23.82], [3.11, 12.33, 23.83], [0.07, 11.33, 24.55], [0.01, 7.49, 24.57], [2.41, 13.25, 24.58], [2.43, 9.39, 24.58], [1.03, 13.23, 24.59], [3.81, 9.4, 24.66], [3.06, 14.22, 25.32], [1.74, 10.32, 25.32], [1.57, 20.28, 7.02], [3.19, 16.53, 7.02], [4.68, 15.54, 7.86], [0.08, 19.28, 7.86], [2.42, 17.39, 7.72], [2.34, 21.13, 7.72], [1.03, 17.37, 7.66], [3.73, 21.12, 7.66], [3.04, 18.31, 8.57], [1.72, 22.06, 8.57], [4.08, 15.8, 9.79], [0.68, 19.55, 9.79], [2.41, 18.55, 10.55], [2.35, 22.3, 10.55], [4.75, 20.44, 10.59], [0.01, 16.69, 10.59], [3.38, 20.44, 10.56], [1.38, 16.7, 10.57], [0.68, 21.31, 11.38], [4.08, 17.57, 11.38], [1.69, 18.84, 12.55], [3.07, 15.09, 12.55], [-0.0, 21.59, 13.36], [-0.0, 17.84, 13.36], [2.38, 15.97, 13.36], [2.38, 19.72, 13.36], [1.0, 15.97, 13.36], [3.76, 19.72, 13.36], [3.07, 16.85, 14.17], [1.69, 20.59, 14.17], [4.07, 21.87, 15.35], [0.69, 18.12, 15.35], [2.38, 17.13, 16.16], [2.38, 20.87, 16.16], [-0.0, 19.0, 16.16], [-0.0, 15.26, 16.16], [3.38, 19.0, 16.16], [1.38, 15.26, 16.16], [0.69, 19.88, 16.97], [4.07, 16.13, 16.97], [1.69, 17.41, 18.15], [3.07, 21.15, 18.15], [-0.0, 20.16, 18.96], [-0.0, 16.41, 18.96], [2.38, 22.03, 18.96], [2.38, 18.29, 18.96], [1.0, 22.03, 18.96], [3.76, 18.29, 18.96], [3.07, 15.42, 19.78], [1.69, 19.16, 19.78], [4.07, 20.49, 20.94], [0.73, 16.71, 20.97], [2.4, 15.73, 21.73], [2.39, 19.42, 21.63], [0.02, 17.59, 21.76], [0.01, 21.3, 21.77], [3.41, 17.56, 21.73], [1.38, 21.29, 21.76], [0.7, 18.49, 22.55], [4.11, 22.16, 22.64], [1.7, 16.17, 23.84], [3.16, 19.69, 23.48], [0.04, 18.85, 24.49], [0.01, 15.12, 24.5], [2.58, 20.32, 24.52], [2.43, 17.07, 24.57], [1.24, 20.61, 24.61], [3.81, 17.0, 24.54], [3.47, 20.55, 25.55], [1.84, 18.08, 25.32], [2.52, 21.74, 39.06], [0.13, 1.52, 39.04], [2.51, 1.52, 36.61], [0.13, 21.75, 36.72], [2.51, 21.75, 34.36], [0.13, 1.52, 34.36], [2.54, 1.52, 32.07], [0.15, 21.74, 32.01], [2.64, 21.81, 29.62], [0.17, 1.63, 29.78], [2.56, 1.86, 27.38], [0.32, 21.98, 27.63], [2.52, 17.25, 39.06], [0.13, 19.5, 39.04], [2.51, 19.5, 36.61], [0.13, 17.25, 36.72], [2.51, 17.25, 34.36], [0.13, 19.5, 34.36], [2.52, 19.5, 31.97], [0.13, 17.26, 32.05], [2.46, 17.18, 29.66], [0.13, 19.5, 29.58], [2.5, 19.37, 27.26], [0.08, 17.02, 27.5], [2.52, 12.75, 39.06], [0.13, 15.0, 39.04], [2.51, 15.0, 36.61], [0.13, 12.76, 36.72], [2.51, 12.76, 34.36], [0.13, 15.01, 34.36], [2.5, 15.0, 32.06], [0.12, 12.76, 32.11], [2.48, 12.66, 29.81], [0.09, 14.91, 29.78], [2.5, 14.75, 27.44], [0.06, 12.54, 27.65], [2.52, 8.26, 39.06], [0.13, 10.51, 39.04], [2.51, 10.51, 36.61], [0.13, 8.27, 36.72], [2.51, 8.26, 34.36], [0.13, 10.51, 34.36], [2.51, 10.5, 32.13], [0.13, 8.28, 32.13], [2.51, 8.27, 29.87], [0.11, 10.45, 29.86], [2.45, 10.41, 27.45], [0.15, 8.24, 27.73], [2.52, 3.77, 39.06], [0.13, 6.01, 39.04], [2.51, 6.01, 36.61], [0.13, 3.77, 36.72], [2.51, 3.77, 34.36], [0.13, 6.02, 34.36], [2.52, 6.03, 32.14], [0.14, 3.78, 32.1], [2.5, 3.86, 29.84], [0.13, 6.08, 29.88], [2.54, 6.17, 27.48], [0.08, 3.98, 27.75]], "relaxed_positions_A": [[1.57, 5.29, 7.02], [3.19, 1.55, 7.02], [4.68, 0.56, 7.86], [0.08, 4.3, 7.86], [2.42, 2.4, 7.72], [2.34, 6.15, 7.72], [1.03, 2.39, 7.66], [3.73, 6.14, 7.66], [3.04, 3.33, 8.57], [1.72, 7.08, 8.57], [4.08, 0.82, 9.79], [0.68, 4.57, 9.79], [2.41, 3.57, 10.55], [2.35, 7.32, 10.55], [4.75, 5.46, 10.59], [0.01, 1.71, 10.59], [3.38, 5.46, 10.56], [1.38, 1.71, 10.57], [0.68, 6.33, 11.38], [4.08, 2.58, 11.38], [1.69, 3.86, 12.55], [3.07, 0.11, 12.55], [0.0, 6.61, 13.36], [0.0, 2.86, 13.36], [2.38, 0.99, 13.36], [2.38, 4.74, 13.36], [1.0, 0.99, 13.36], [3.76, 4.74, 13.36], [3.07, 1.87, 14.17], [1.69, 5.61, 14.17], [4.07, 6.89, 15.35], [0.69, 3.14, 15.35], [2.38, 2.15, 16.16], [2.38, 5.89, 16.16], [0.0, 4.02, 16.16], [0.0, 0.27, 16.16], [3.38, 4.02, 16.16], [1.38, 0.27, 16.16], [0.69, 4.9, 16.97], [4.07, 1.15, 16.97], [1.69, 2.43, 18.15], [3.07, 6.17, 18.15], [0.0, 5.18, 18.96], [0.0, 1.43, 18.96], [2.38, 7.05, 18.96], [2.38, 3.3, 18.96], [1.0, 7.05, 18.96], [3.76, 3.3, 18.96], [3.07, 0.44, 19.78], [1.69, 4.18, 19.78], [4.1, 5.43, 20.98], [0.71, 1.69, 20.96], [2.41, 0.66, 21.74], [2.4, 4.41, 21.79], [0.03, 2.54, 21.8], [0.02, 6.31, 21.8], [3.41, 2.55, 21.79], [1.4, 6.31, 21.8], [0.73, 3.38, 22.64], [4.09, 7.18, 22.62], [1.82, 0.8, 23.77], [3.1, 4.61, 23.79], [0.09, 3.66, 24.66], [0.15, 22.36, 24.53], [2.43, 5.52, 24.56], [2.48, 1.71, 24.56], [1.05, 5.57, 24.6], [3.85, 1.74, 24.64], [3.13, 6.39, 25.37], [1.74, 2.52, 25.38], [1.57, 12.78, 7.02], [3.19, 9.04, 7.02], [4.68, 8.05, 7.86], [0.08, 11.79, 7.86], [2.42, 9.89, 7.72], [2.34, 13.64, 7.72], [1.03, 9.88, 7.66], [3.73, 13.63, 7.66], [3.04, 10.82, 8.57], [1.72, 14.57, 8.57], [4.08, 8.31, 9.79], [0.68, 12.06, 9.79], [2.41, 11.06, 10.55], [2.35, 14.81, 10.55], [4.75, 12.95, 10.59], [0.01, 9.2, 10.59], [3.38, 12.95, 10.56], [1.38, 9.21, 10.57], [0.68, 13.82, 11.38], [4.08, 10.08, 11.38], [1.69, 11.35, 12.55], [3.07, 7.6, 12.55], [0.0, 14.1, 13.36], [0.0, 10.35, 13.36], [2.38, 8.48, 13.36], [2.38, 12.23, 13.36], [1.0, 8.48, 13.36], [3.76, 12.23, 13.36], [3.07, 9.36, 14.17], [1.69, 13.1, 14.17], [4.07, 14.38, 15.35], [0.69, 10.63, 15.35], [2.38, 9.64, 16.16], [2.38, 13.38, 16.16], [0.0, 11.51, 16.16], [0.0, 7.76, 16.16], [3.38, 11.51, 16.16], [1.38, 7.76, 16.16], [0.69, 12.39, 16.97], [4.07, 8.64, 16.97], [1.69, 9.92, 18.15], [3.07, 13.66, 18.15], [0.0, 12.67, 18.96], [0.0, 8.92, 18.96], [2.38, 14.54, 18.96], [2.38, 10.8, 18.96], [1.0, 14.54, 18.96], [3.76, 10.8, 18.96], [3.07, 7.93, 19.78], [1.69, 11.67, 19.78], [4.09, 12.96, 20.97], [0.7, 9.19, 20.98], [2.4, 8.2, 21.79], [2.4, 11.98, 21.79], [0.02, 10.08, 21.79], [0.02, 13.85, 21.76], [3.4, 10.09, 21.79], [1.4, 13.85, 21.77], [0.72, 10.97, 22.59], [4.09, 14.75, 22.55], [1.74, 8.47, 23.81], [3.11, 12.33, 23.81], [0.07, 11.31, 24.58], [0.01, 7.48, 24.62], [2.39, 13.24, 24.56], [2.44, 9.39, 24.57], [1.01, 13.21, 24.51], [3.82, 9.4, 24.57], [3.01, 14.21, 25.33], [1.77, 10.31, 25.34], [1.57, 20.28, 7.02], [3.19, 16.53, 7.02], [4.68, 15.54, 7.86], [0.08, 19.28, 7.86], [2.42, 17.39, 7.72], [2.34, 21.13, 7.72], [1.03, 17.37, 7.66], [3.73, 21.12, 7.66], [3.04, 18.31, 8.57], [1.72, 22.06, 8.57], [4.08, 15.8, 9.79], [0.68, 19.55, 9.79], [2.41, 18.55, 10.55], [2.35, 22.3, 10.55], [4.75, 20.44, 10.59], [0.01, 16.69, 10.59], [3.38, 20.44, 10.56], [1.38, 16.7, 10.57], [0.68, 21.31, 11.38], [4.08, 17.57, 11.38], [1.69, 18.84, 12.55], [3.07, 15.09, 12.55], [0.0, 21.59, 13.36], [0.0, 17.84, 13.36], [2.38, 15.97, 13.36], [2.38, 19.72, 13.36], [1.0, 15.97, 13.36], [3.76, 19.72, 13.36], [3.07, 16.85, 14.17], [1.69, 20.59, 14.17], [4.07, 21.87, 15.35], [0.69, 18.12, 15.35], [2.38, 17.13, 16.16], [2.38, 20.87, 16.16], [0.0, 19.0, 16.16], [0.0, 15.26, 16.16], [3.38, 19.0, 16.16], [1.38, 15.26, 16.16], [0.69, 19.88, 16.97], [4.07, 16.13, 16.97], [1.69, 17.41, 18.15], [3.07, 21.15, 18.15], [0.0, 20.16, 18.96], [0.0, 16.41, 18.96], [2.38, 22.03, 18.96], [2.38, 18.29, 18.96], [1.0, 22.03, 18.96], [3.76, 18.29, 18.96], [3.07, 15.42, 19.78], [1.69, 19.16, 19.78], [4.07, 20.48, 20.9], [0.71, 16.72, 20.94], [2.38, 15.75, 21.78], [2.36, 19.42, 21.68], [0.01, 17.6, 21.75], [0.01, 21.31, 21.73], [3.4, 17.57, 21.7], [1.38, 21.31, 21.71], [0.69, 18.48, 22.55], [4.11, 22.18, 22.58], [1.67, 16.14, 23.78], [3.2, 19.75, 23.46], [-0.01, 18.83, 24.58], [-0.0, 15.09, 24.53], [2.54, 20.26, 24.53], [2.42, 17.05, 24.5], [1.21, 20.58, 24.56], [3.79, 16.95, 24.42], [3.39, 20.39, 25.61], [1.87, 18.08, 25.23], [2.48, 21.73, 38.96], [0.09, 1.51, 38.93], [2.47, 1.51, 36.5], [0.09, 21.74, 36.62], [2.47, 21.74, 34.26], [0.09, 1.51, 34.26], [2.48, 1.51, 32.0], [0.11, 21.72, 31.94], [2.55, 21.8, 29.57], [0.09, 1.63, 29.74], [2.41, 1.92, 27.44], [0.21, 22.03, 27.56], [2.48, 17.24, 38.96], [0.09, 19.49, 38.93], [2.47, 19.49, 36.5], [0.09, 17.24, 36.62], [2.47, 17.24, 34.26], [0.09, 19.49, 34.26], [2.48, 19.49, 31.89], [0.09, 17.24, 31.98], [2.45, 17.15, 29.63], [0.12, 19.52, 29.53], [2.51, 19.26, 27.29], [0.06, 16.96, 27.41], [2.48, 12.74, 38.96], [0.09, 14.99, 38.93], [2.47, 14.99, 36.5], [0.09, 12.75, 36.62], [2.47, 12.75, 34.26], [0.09, 15.0, 34.26], [2.46, 14.98, 31.99], [0.08, 12.74, 32.04], [2.46, 12.66, 29.78], [0.07, 14.9, 29.72], [2.49, 14.73, 27.44], [0.04, 12.54, 27.58], [2.48, 8.25, 38.96], [0.09, 10.5, 38.93], [2.47, 10.5, 36.5], [0.09, 8.26, 36.62], [2.47, 8.25, 34.26], [0.09, 10.5, 34.26], [2.48, 10.49, 32.06], [0.09, 8.27, 32.07], [2.46, 8.27, 29.82], [0.08, 10.47, 29.79], [2.4, 10.43, 27.47], [0.11, 8.25, 27.65], [2.48, 3.76, 38.96], [0.09, 6.0, 38.93], [2.47, 6.0, 36.5], [0.09, 3.76, 36.62], [2.47, 3.76, 34.26], [0.09, 6.01, 34.26], [2.46, 6.03, 32.07], [0.08, 3.77, 32.05], [2.46, 3.88, 29.83], [0.08, 6.09, 29.82], [2.51, 6.16, 27.47], [0.01, 3.99, 27.71]], "largest_force_eV_per_A": 0.082}, "run_times": ["structure search with the learned potential PET-MAD and D3 (270 atoms): 598 s on 16 vCPUs (Intel Xeon).", "r²SCAN+rVV10 potentials and edges of a bulk crystal in our DFT code (10 atoms): 5 s on 16 vCPUs (AMD EPYC).", "HSE06 band edges of a bulk crystal in our DFT code (10 atoms): 11 s on 16 vCPUs (Intel Xeon).", "r²SCAN+rVV10 relaxation of a slab in our DFT code, 5 runs (60 to 270 atoms): 95 to 3,150 s each on 16 vCPUs (AMD EPYC, Intel Xeon).", "r²SCAN+rVV10 single point of a slab in our DFT code, 2 runs (270 atoms): 305 to 520 s each on 60 vCPUs (AMD EPYC, Intel Xeon).", "r²SCAN+rVV10 single point of a slab in our DFT code, 3 runs (60 to 210 atoms): 93 to 314 s each on 16 vCPUs (AMD EPYC, Intel Xeon)."]}